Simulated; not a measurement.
{"series": "Local modes of Al on a site of Ge paired with another defect, in germanium", "what_changes": "the partner, with the pair's charge", "about": "These values are gathered from the members' own records, and the series may have further members that aren't given here. A pair of members is compared in the methods that have both. The methods disagree on it if two put it in opposite orders, each by more than any stated margin, and it's otherwise too close to tell if one is within that margin. Signs are counted likewise. A percentage is null where the mean size is within the margin. Agreement between methods doesn't show that they're right.", "quantities": [{"quantity": "the harmonic wavenumber of the highest local vibrational mode of the defect's light atoms and their neighbours, in cm⁻¹", "methods_and_checks": ["Plane-wave PAW DFT in VASP, by finite displacements, in cells of 64 to 224 sites. Each method relaxes the defect itself, on one fixed lattice. A mode counts as local only outside the host's phonon bands, so a defect with none may still vibrate faster than one whose mode lies in a gap between them. Another method's value is for the mode that is highest in r²SCAN, though it may not be that method's own highest. It's r²SCAN's value times their ratio, which may be from a smaller cell or fewer k-points. A small v is a vacancy. For modes of heavier atoms, r²SCAN passed a check against 45 measured lines in semiconductors, with none in an oxide. It found no mode for one. Its harmonic values of the rest were 2.0% off on average and 9% at worst, and its changes between defects in one host were 8% off, with the right sign in 269 of the 270 that were over 3%. HSE06 was about 2% off, and PBEsol and RPBE 3 to 4% too low."], "members": [{"member": "Al_Ge–Li_i(0)", "note": "In r²SCAN it lies 52% above the host's phonon bands. The light atom with the largest share is Al (66%), which is nearest to Ge at 2.40 Å and Ge at 2.48 Å.", "r²SCAN": 451.0, "HSE06": 445.0, "PBEsol": 431.0, "RPBE": 443.0}, {"member": "Al_Ge–As_Ge(0)", "note": "In r²SCAN it lies 28% above the host's phonon bands. The light atom with the largest share is Al (76%), which is nearest to Ge at 2.44 Å and Ge at 2.44 Å.", "r²SCAN": 381.0, "HSE06": 383.0, "PBEsol": 372.0, "RPBE": 384.0}, {"member": "Al_Ge–Sb_Ge(0)", "note": "In r²SCAN it lies 32% above the host's phonon bands. The light atom with the largest share is Al (76%), which is nearest to Ge at 2.42 Å and Ge at 2.42 Å.", "r²SCAN": 392.0, "HSE06": 396.0, "PBEsol": 385.0, "RPBE": 396.0}, {"member": "Al_Ge–Bi_Ge(0)", "note": "In r²SCAN it lies 34% above the host's phonon bands. The light atom with the largest share is Al (77%), which is nearest to Ge at 2.42 Å and Ge at 2.42 Å.", "r²SCAN": 398.0, "HSE06": 399.0, "PBEsol": 388.0, "RPBE": 400.0}], "agreement": {"margin": 10.0, "all methods": {"on_each_member's_sign": {"agree": 4, "disagree": 0}, "on_each_pair's_order": {"agree": 5, "disagree": 0, "too_close_to_tell": 1}}, "HSE06 against r²SCAN": {"on_each_member's_sign": {"agree": 4, "disagree": 0}, "on_each_pair's_order": {"agree": 5, "disagree": 0, "too_close_to_tell": 1}, "mean_difference": 0.25, "mean_absolute_difference_as_percent_of_the_mean_size": 0.8, "mean_absolute_difference_in_changes_between_members_as_percent_of_their_mean_size": 14.4}, "PBEsol against r²SCAN": {"on_each_member's_sign": {"agree": 4, "disagree": 0}, "on_each_pair's_order": {"agree": 5, "disagree": 0, "too_close_to_tell": 1}, "mean_difference": -11.5, "mean_absolute_difference_as_percent_of_the_mean_size": 2.8, "mean_absolute_difference_in_changes_between_members_as_percent_of_their_mean_size": 18.5}, "RPBE against r²SCAN": {"on_each_member's_sign": {"agree": 4, "disagree": 0}, "on_each_pair's_order": {"agree": 5, "disagree": 0, "too_close_to_tell": 1}, "mean_difference": 0.25, "mean_absolute_difference_as_percent_of_the_mean_size": 1.0, "mean_absolute_difference_in_changes_between_members_as_percent_of_their_mean_size": 17.1}}}]}